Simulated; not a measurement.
{"series": "Selective deposition: Ru(chd)(CO)₃ [tricarbonyl(1,3-cyclohexadiene)ruthenium] on a layer of Si(nPr)(OMe)₃ [trimethoxy(propyl)silane] on each surface", "what_changes": "the surface", "about": "These values are gathered from the members' own records, and the series may have further members that aren't given here. A pair of members is compared in the methods that have both. The methods disagree on it if two put it in opposite orders, each by more than any stated margin, and it's otherwise too close to tell if one is within that margin. Signs are counted likewise. A percentage is null where the mean size is within the margin. Agreement between methods doesn't show that they're right.", "quantities": [{"quantity": "the whole precursor's adsorption energy on the full layer, in eV", "methods_and_checks": ["Plane-wave PAW DFT on slabs in the DFT code. Learned potentials proposed the structures, r²SCAN+rVV10 converged them, and any other method is a single point on those. Energies have no zero-point terms. Each member has the fastest of its searched reactions, by transition-state theory at 250 °C and 10 Pa, so the sort can change along the series. A product can fall back until its by-product leaves, or until a further step uses it up, which is assumed to take a second. An H atom that splits off an arriving molecule on a metal is assumed not to return. The layer is one packing in a small periodic cell, on an ideal slab, and a missing molecule repeats in every cell. A real layer has a range of gaps, and boundaries and dirt, and can spread aside to make room. A co-reactant can also change it, as by hydrolysing a silane's remaining ligands. So these numbers don't say whether a real film grows. No barrier in a layer has been checked against a measurement. Forty cases on layers were searched again, from another seed and with twice the effort. In r²SCAN+rVV10, 76 bound states moved by 0.06 eV on average (5% of the binding), and three were lower by 0.2 to 0.9 eV. 126 reactions' tops moved by 0.15 eV (13% of their mean distance from the gas's level): 12 were lower by 0.2 to 1.3 eV, and 14 higher by 0.2 to 1.0. So the fastest rate at 250 °C moved over a hundredfold on 17 of 75 faces. Both searches share their potentials and their rules for sites, and can miss the same path. These are calculated steps on ideal slabs, and no forecast of whether or where a film grows, even where the methods agree. A rule that we built on such steps called 22 of 50 published cases of selective deposition rightly (44%), where always saying “no selectivity” gets 25."], "members": [{"member": "amorphous SiO₂ with 4.1 OH per nm²", "r²SCAN+rVV10": -0.6, "rev-vdW-DF2": -0.53, "optB88-vdW": -0.78, "HSE06-D3(BJ)": -0.6, "ωB97M-V": -0.66}, {"member": "bare Ru(0001)", "note": "It binds more strongly beyond a barrier to its entry.", "r²SCAN+rVV10": -0.71, "rev-vdW-DF2": -0.58, "optB88-vdW": -0.83}, {"member": "bare TiN(100)", "r²SCAN+rVV10": -0.67, "rev-vdW-DF2": -0.44, "optB88-vdW": -0.72}], "agreement": {"margin": 0.1, "all methods": {"on_each_member's_sign": {"agree": 3, "disagree": 0}, "on_each_pair's_order": {"agree": 0, "disagree": 0, "too_close_to_tell": 3}}, "rev-vdW-DF2 against r²SCAN+rVV10": {"on_each_member's_sign": {"agree": 3, "disagree": 0}, "on_each_pair's_order": {"agree": 0, "disagree": 0, "too_close_to_tell": 3}, "mean_difference": 0.143, "mean_absolute_difference_as_percent_of_the_mean_size": 21.7, "mean_absolute_difference_in_changes_between_members_as_percent_of_their_mean_size": null}, "optB88-vdW against r²SCAN+rVV10": {"on_each_member's_sign": {"agree": 3, "disagree": 0}, "on_each_pair's_order": {"agree": 0, "disagree": 0, "too_close_to_tell": 3}, "mean_difference": -0.117, "mean_absolute_difference_as_percent_of_the_mean_size": 17.7, "mean_absolute_difference_in_changes_between_members_as_percent_of_their_mean_size": null}}}, {"quantity": "the energy of the fastest reaction's top on the full layer, from the reactants, in eV", "methods_and_checks": ["Plane-wave PAW DFT on slabs in the DFT code. Learned potentials proposed the structures, r²SCAN+rVV10 converged them, and any other method is a single point on those. Energies have no zero-point terms. Each member has the fastest of its searched reactions, by transition-state theory at 250 °C and 10 Pa, so the sort can change along the series. A product can fall back until its by-product leaves, or until a further step uses it up, which is assumed to take a second. An H atom that splits off an arriving molecule on a metal is assumed not to return. The layer is one packing in a small periodic cell, on an ideal slab, and a missing molecule repeats in every cell. A real layer has a range of gaps, and boundaries and dirt, and can spread aside to make room. A co-reactant can also change it, as by hydrolysing a silane's remaining ligands. So these numbers don't say whether a real film grows. No barrier in a layer has been checked against a measurement. Forty cases on layers were searched again, from another seed and with twice the effort. In r²SCAN+rVV10, 76 bound states moved by 0.06 eV on average (5% of the binding), and three were lower by 0.2 to 0.9 eV. 126 reactions' tops moved by 0.15 eV (13% of their mean distance from the gas's level): 12 were lower by 0.2 to 1.3 eV, and 14 higher by 0.2 to 1.0. So the fastest rate at 250 °C moved over a hundredfold on 17 of 75 faces. Both searches share their potentials and their rules for sites, and can miss the same path. These are calculated steps on ideal slabs, and no forecast of whether or where a film grows, even where the methods agree. A rule that we built on such steps called 22 of 50 published cases of selective deposition rightly (44%), where always saying “no selectivity” gets 25."], "members": [{"member": "amorphous SiO₂ with 4.1 OH per nm²", "note": "[C₅H₁₃O₂Si]* + Ru(chd)(CO)₃ → [C₅H₁₃O₂Si]Ru(chd)(CO)₂* + CO, where the inhibitor's group is in square brackets.", "r²SCAN+rVV10": 1.41, "rev-vdW-DF2": 1.51, "optB88-vdW": 1.16, "HSE06-D3(BJ)": 1.45, "ωB97M-V": 1.14}, {"member": "bare Ru(0001)", "note": "Ru(chd)(CO)₃ → Ru(chd)(CO)₂* + CO*. Its top is a constrained structure, and no saddle. Somewhere on its path inhibitors have moved across the face, with no barrier calculated for that.", "rev-vdW-DF2": 0.93}]}, {"quantity": "the whole precursor's adsorption energy on the layer with one molecule missing, in eV", "methods_and_checks": ["Plane-wave PAW DFT on slabs in the DFT code. Learned potentials proposed the structures, r²SCAN+rVV10 converged them, and any other method is a single point on those. Energies have no zero-point terms. Each member has the fastest of its searched reactions, by transition-state theory at 250 °C and 10 Pa, so the sort can change along the series. A product can fall back until its by-product leaves, or until a further step uses it up, which is assumed to take a second. An H atom that splits off an arriving molecule on a metal is assumed not to return. The layer is one packing in a small periodic cell, on an ideal slab, and a missing molecule repeats in every cell. A real layer has a range of gaps, and boundaries and dirt, and can spread aside to make room. A co-reactant can also change it, as by hydrolysing a silane's remaining ligands. So these numbers don't say whether a real film grows. No barrier in a layer has been checked against a measurement. Forty cases on layers were searched again, from another seed and with twice the effort. In r²SCAN+rVV10, 76 bound states moved by 0.06 eV on average (5% of the binding), and three were lower by 0.2 to 0.9 eV. 126 reactions' tops moved by 0.15 eV (13% of their mean distance from the gas's level): 12 were lower by 0.2 to 1.3 eV, and 14 higher by 0.2 to 1.0. So the fastest rate at 250 °C moved over a hundredfold on 17 of 75 faces. Both searches share their potentials and their rules for sites, and can miss the same path. These are calculated steps on ideal slabs, and no forecast of whether or where a film grows, even where the methods agree. A rule that we built on such steps called 22 of 50 published cases of selective deposition rightly (44%), where always saying “no selectivity” gets 25."], "members": [{"member": "amorphous SiO₂ with 4.1 OH per nm²", "r²SCAN+rVV10": -0.71, "rev-vdW-DF2": -0.66, "optB88-vdW": -0.98, "HSE06-D3(BJ)": -0.76, "ωB97M-V": -0.77}, {"member": "bare Ru(0001)", "r²SCAN+rVV10": -1.12, "rev-vdW-DF2": -0.93, "optB88-vdW": -1.19}, {"member": "bare TiN(100)", "r²SCAN+rVV10": -1.07, "rev-vdW-DF2": -0.64, "optB88-vdW": -1.04}], "agreement": {"margin": 0.1, "all methods": {"on_each_member's_sign": {"agree": 3, "disagree": 0}, "on_each_pair's_order": {"agree": 1, "disagree": 0, "too_close_to_tell": 2}}, "rev-vdW-DF2 against r²SCAN+rVV10": {"on_each_member's_sign": {"agree": 3, "disagree": 0}, "on_each_pair's_order": {"agree": 1, "disagree": 0, "too_close_to_tell": 2}, "mean_difference": 0.223, "mean_absolute_difference_as_percent_of_the_mean_size": 23.1, "mean_absolute_difference_in_changes_between_members_as_percent_of_their_mean_size": 92.7}, "optB88-vdW against r²SCAN+rVV10": {"on_each_member's_sign": {"agree": 3, "disagree": 0}, "on_each_pair's_order": {"agree": 1, "disagree": 0, "too_close_to_tell": 2}, "mean_difference": -0.103, "mean_absolute_difference_as_percent_of_the_mean_size": 12.8, "mean_absolute_difference_in_changes_between_members_as_percent_of_their_mean_size": 73.2}}}, {"quantity": "the energy of the fastest reaction's top on the layer with one molecule missing, from the reactants, in eV", "methods_and_checks": ["Plane-wave PAW DFT on slabs in the DFT code. Learned potentials proposed the structures, r²SCAN+rVV10 converged them, and any other method is a single point on those. Energies have no zero-point terms. Each member has the fastest of its searched reactions, by transition-state theory at 250 °C and 10 Pa, so the sort can change along the series. A product can fall back until its by-product leaves, or until a further step uses it up, which is assumed to take a second. An H atom that splits off an arriving molecule on a metal is assumed not to return. The layer is one packing in a small periodic cell, on an ideal slab, and a missing molecule repeats in every cell. A real layer has a range of gaps, and boundaries and dirt, and can spread aside to make room. A co-reactant can also change it, as by hydrolysing a silane's remaining ligands. So these numbers don't say whether a real film grows. No barrier in a layer has been checked against a measurement. Forty cases on layers were searched again, from another seed and with twice the effort. In r²SCAN+rVV10, 76 bound states moved by 0.06 eV on average (5% of the binding), and three were lower by 0.2 to 0.9 eV. 126 reactions' tops moved by 0.15 eV (13% of their mean distance from the gas's level): 12 were lower by 0.2 to 1.3 eV, and 14 higher by 0.2 to 1.0. So the fastest rate at 250 °C moved over a hundredfold on 17 of 75 faces. Both searches share their potentials and their rules for sites, and can miss the same path. These are calculated steps on ideal slabs, and no forecast of whether or where a film grows, even where the methods agree. A rule that we built on such steps called 22 of 50 published cases of selective deposition rightly (44%), where always saying “no selectivity” gets 25."], "members": [{"member": "amorphous SiO₂ with 4.1 OH per nm²", "note": "Ru(chd)(CO)₃ → Ru(chd)(CO)₂* + CO.", "r²SCAN+rVV10": 0.83, "rev-vdW-DF2": 1.0, "optB88-vdW": 0.53, "HSE06-D3(BJ)": 0.96, "ωB97M-V": 0.68}, {"member": "bare Ru(0001)", "note": "Ru(chd)(CO)₃ → Ru(chd)(CO)₂* + CO*.", "r²SCAN+rVV10": -4.15, "rev-vdW-DF2": -3.47, "optB88-vdW": -3.39}, {"member": "bare TiN(100)", "note": "Ru(chd)(CO)₃ → Ru(chd)(CO)₂* + CO*.", "r²SCAN+rVV10": -0.36, "rev-vdW-DF2": 0.02, "optB88-vdW": -0.4}], "agreement": {"margin": 0.1, "all methods": {"on_each_member's_sign": {"agree": 2, "disagree": 0, "too_close_to_tell": 1}, "on_each_pair's_order": {"agree": 3, "disagree": 0}}, "rev-vdW-DF2 against r²SCAN+rVV10": {"on_each_member's_sign": {"agree": 2, "disagree": 0, "too_close_to_tell": 1}, "on_each_pair's_order": {"agree": 3, "disagree": 0}, "mean_difference": 0.41, "mean_absolute_difference_as_percent_of_the_mean_size": 23.0, "mean_absolute_difference_in_changes_between_members_as_percent_of_their_mean_size": 10.2}, "optB88-vdW against r²SCAN+rVV10": {"on_each_member's_sign": {"agree": 3, "disagree": 0}, "on_each_pair's_order": {"agree": 3, "disagree": 0}, "mean_difference": 0.14, "mean_absolute_difference_as_percent_of_the_mean_size": 20.6, "mean_absolute_difference_in_changes_between_members_as_percent_of_their_mean_size": 21.3}}}]}